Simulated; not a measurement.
{"formula": "Sr5Si2P6", "space_group": "Pbam", "property": "effective masses", "method": {"name": "r²SCAN+rVV10 without spin–orbit coupling or phonons, as the bare bands' conductivity masses, averaged over each edge's carriers at 300 K", "program": "The DFT code and BoltzTraP2 26.3.1"}, "notes": ["A carrier's mass is the harmonic mean over directions.", "The distance to the next band is the least at one k-point, among the states within 0.1 eV of the edge.", "Coordinates of k are in the reciprocal axes of the conventional cell."], "caution": "Some of these results are doubtful; see the notes after them.", "structure": {"cell": {"a": 11.959, "b": 13.621, "c": 3.942}, "sites": [["Sr", "2a", 0, 0, 0], ["Sr", "4g", 0.1192, 0.2356, 0], ["Sr", "4g", 0.123, 0.5721, 0], ["Si", "4h", 0.2227, 0.9022, 0.5], ["P", "4g", 0.1471, 0.8199, 0], ["P", "4h", 0.09, 0.3957, 0.5], ["P", "4h", 0.1779, 0.0648, 0.5]], "relaxed_in": "r²SCAN+rVV10", "starting_structure": "a guess, made by putting other elements into another crystal's structure, and relaxing or resizing it with learned potentials"}, "values": {"electron_mass_mₑ": 0.31, "electron_masses_by_direction_mₑ": {"along c": 0.15, "along b": 0.6, "along a": 0.83}, "electron_density_of_states_mass_mₑ": 0.38, "effective_density_of_conduction_states_at_300_K_per_cm3": 5.8e+18, "conduction_bottom_at": "Γ", "distance_to_the_next_conduction_band_eV": 0.21, "hole_mass_mₑ": 0.62, "hole_masses_by_direction_mₑ": {"along c": 0.23, "along a": 4.0, "along b": 4.9}, "hole_density_of_states_mass_mₑ": 2.6, "effective_density_of_valence_states_at_300_K_per_cm3": 1.1e+20, "valence_top_at": "near k = (0.33, 0.33, 0)", "distance_to_the_next_valence_band_eV": 0.0}, "ground_state": {"method": "r²SCAN+rVV10", "program": "dft", "energy_above_hull_meV_per_atom": 58, "magnetic_order": "none"}, "notes_on_the_results": {"notes": ["The gap of these bands, 0.48 eV, is well under HSE06's with spin–orbit coupling, 0.85, so a light band's mass is probably too light.", "The remaining notes are on the crystal's structure and ground state.", "In r²SCAN+rVV10, a gap as narrow as this crystal's is often half the real one, or less."], "on_the_method": {"known_error": "These bands' gap is far from HSE06's, which our tests don't cover, and a light band's mass can then be off by a factor of two or more."}}, "run_times": {"this_property": ["r²SCAN+rVV10 single point with band energies, 7 runs (26 atoms, 40 k-points): from 11 s (bands at 1 k-point) to 40 s (bands at 320 k-points) on 16 vCPUs (AMD EPYC), summing to 2.9 min.", "BoltzTraP2, band interpolation and Boltzmann transport (26 atoms, 10 bands, 509 irreducible k-points): 10 s on 4 vCPUs (Intel Xeon).", "Together these used 48 vCPU-minutes."]}}